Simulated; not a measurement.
{"series": "Substitutional Zn at the 1/2⟨110⟩ 60° dislocation in fcc elements", "what_changes": "the host", "about": "These values are gathered from the members' own records, and the series may have further members that aren't given here. A pair of members is compared in the methods that have both. The methods disagree on it if two put it in opposite orders, each by more than any stated margin, and it's otherwise too close to tell if one is within that margin. Signs are counted likewise. A percentage is null where the mean size is within the margin. Agreement between methods doesn't show that they're right.", "quantities": [{"quantity": "the binding energy at the best place found, in eV (positive for attraction)", "methods_and_checks": ["Plane-wave PAW DFT, on periodic arrays of dislocations 1 to 4 nm apart. PBEsol relaxed the structures, or RPBE those of Fe, Co and Ni, and the other methods are single points. This kind of calculation narrowly missed its check against measurements. r²SCAN gave 9 of 13 bindings within a factor of 1.5 (median error 18%), while H in Al, N in Fe, O in Ta and Ag in Al were 36 to 70% too weak. Differences between like cases had 13 of 16 signs right, but a median error of 53%, where 50% was allowed. That covers only the hosts Al, Fe, Ni, Cu, Ag, Ta and W."], "members": [{"member": "Al", "PBEsol": 0.08, "r²SCAN": 0.08, "RPBE": 0.06}, {"member": "Cu", "PBEsol": 0.09, "r²SCAN": 0.08, "RPBE": 0.06}, {"member": "Rh"}, {"member": "Ir"}, {"member": "Pt", "note": "Its record lists doubts.", "PBEsol": 0.0, "r²SCAN": -0.02, "RPBE": -0.01}, {"member": "Au", "PBEsol": 0.11, "r²SCAN": 0.09, "RPBE": 0.06}]}]}